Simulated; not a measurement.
{"formula": "YRhTeO6", "space_group": "P-31c", "property": "effective masses", "method": {"name": "r²SCAN without spin–orbit coupling or phonons, as the bare bands' conductivity masses, averaged over each edge's carriers at 300 K", "program": "The DFT code and BoltzTraP2 26.3.1"}, "notes": ["A carrier's mass is the harmonic mean over directions.", "The distance to the next band is the least at one k-point, among the states within 0.1 eV of the edge.", "Spin–orbit coupling on its heavy atoms can change the masses markedly.", "Coordinates of k are in the reciprocal axes of the conventional cell.", "The remaining notes are on the crystal's structure and ground state.", "In our tests on compounds of Rh, Ir, Pd, Pt or Au with oxygen or a halogen, the gap in r²SCAN was typically 30 to 50% narrower than HSE06's, which may itself be too wide."], "caution": "Some of these results are doubtful; see the notes after them.", "structure": {"cell": {"a": 5.188, "c": 9.68}, "sites": [["Y", "2b", 0, 0, 0], ["Rh", "2c", "1/3", "2/3", 0.25], ["Te", "2d", "2/3", "1/3", 0.25], ["O", "12i", 0.0137, 0.3637, 0.6392]], "relaxed_in": "r²SCAN", "starting_structure": "a guess, made by putting other elements into another crystal's structure, and relaxing or resizing it with learned potentials"}, "values": {"electron_mass_mₑ": 4.9, "electron_masses_by_direction_mₑ": {"in the ab plane": 3.9, "along c": 9.8}, "electron_density_of_states_mass_mₑ": 12, "effective_density_of_conduction_states_at_300_K_per_cm3": 1.1e+21, "conduction_bottom_at": "near k = (0.58, −0.21, 0.4)", "distance_to_the_next_conduction_band_eV": 0.0, "hole_mass_mₑ": 7.1, "hole_masses_by_direction_mₑ": {"in the ab plane": 5.8, "along c": 13}, "hole_density_of_states_mass_mₑ": 21, "effective_density_of_valence_states_at_300_K_per_cm3": 2.4e+21, "valence_top_at": "near k = (0.5, 0, 0.3)", "distance_to_the_next_valence_band_eV": 0.0}, "ground_state": {"method": "r²SCAN", "program": "dft", "energy_above_hull_meV_per_atom": 0, "magnetic_order": "none"}, "notes_on_the_results": {"notes": ["HSE06 puts the conduction bottom at Γ, so the electrons' masses may differ from these."], "on_the_method": {"known_error": "We have no test on bands as narrow as its electrons' and holes', whose masses depend strongly on the functional, and whose real carriers often hop as small polarons."}}, "run_times": {"this_property": ["r²SCAN single point with band energies, 3 runs (18 atoms, 48 k-points): from 7 s (bands at 2 k-points) to 14 s (bands at 33 k-points) on 4 vCPUs (AMD EPYC), summing to 35 s.", "r²SCAN single point with band energies, 3 runs (18 atoms, 48 k-points): from 13 s (bands at 189 k-points) to 18 s (bands at 320 k-points) on 16 vCPUs (AMD EPYC), summing to 46 s.", "BoltzTraP2, band interpolation and Boltzmann transport (18 atoms, 11 bands, 226 irreducible k-points): 12 s on 4 vCPUs (AMD EPYC).", "Together these used 15 vCPU-minutes."]}}